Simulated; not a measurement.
{"series": "Adsorption of the methylchlorosilanes on a free monolayer of h-BN", "what_changes": "the number of Cl", "about": "These values are gathered from the members' own records, and the series may have further members that aren't given here. A pair of members is compared in the methods that have both. The methods disagree on it if two put it in opposite orders, each by more than any stated margin, and it's otherwise too close to tell if one is within that margin. Signs are counted likewise. A percentage is null where the mean size is within the margin. Agreement between methods doesn't show that they're right.", "quantities": [{"quantity": "adsorption energy, in eV", "methods_and_checks": ["Plane-wave PAW DFT, with one adsorbate in a periodic slab's cell. A learned potential proposed the poses, r²SCAN+rVV10 relaxed the best, and the other functionals took its lowest structure, which they relaxed again on metals and left as it was elsewhere, so another form may be lower in them. Each value is for the lowest structure found in which the adsorbate stays whole, counted from the clean slab and the free adsorbate, and is negative for binding. A member that reacted in every start, or in effect in its lowest structure, is missing. Reactions weren't searched for and no barrier was calculated, so a member with no remark on a lower product may be only metastable too. Members can also differ in their cell, as each one's coverage shows, and unlike surfaces in their slab's thickness and in how fully they're ended."], "members": [{"member": "SiMe4", "note": "0.7 per nm²; no bond to the surface; its class is unchecked against measurements", "r²SCAN+rVV10": -0.31, "rev-vdW-DF2": -0.31, "RPBE-D3": -0.35, "HSE06-D3": -0.38, "ωB97M-V": -0.37}, {"member": "SiMe3Cl", "note": "0.7 per nm²; no bond to the surface; its class is unchecked against measurements", "r²SCAN+rVV10": -0.34, "rev-vdW-DF2": -0.34, "RPBE-D3": -0.35, "HSE06-D3": -0.41, "ωB97M-V": -0.41}, {"member": "SiCl4", "note": "0.7 per nm²; no bond to the surface; its class is unchecked against measurements", "r²SCAN+rVV10": -0.36, "rev-vdW-DF2": -0.35, "RPBE-D3": -0.34, "HSE06-D3": -0.44, "ωB97M-V": -0.43}], "agreement": {"margin": 0.05, "all methods": {"on_each_member's_sign": {"agree": 3, "disagree": 0}, "on_each_pair's_order": {"agree": 0, "disagree": 0, "too_close_to_tell": 3}}, "rev-vdW-DF2 against r²SCAN+rVV10": {"on_each_member's_sign": {"agree": 3, "disagree": 0}, "on_each_pair's_order": {"agree": 0, "disagree": 0, "too_close_to_tell": 3}, "mean_difference": 0.00333, "mean_absolute_difference_as_percent_of_the_mean_size": 1.0, "mean_absolute_difference_in_changes_between_members_as_percent_of_their_mean_size": null}, "RPBE-D3 against r²SCAN+rVV10": {"on_each_member's_sign": {"agree": 3, "disagree": 0}, "on_each_pair's_order": {"agree": 0, "disagree": 0, "too_close_to_tell": 3}, "mean_difference": -0.01, "mean_absolute_difference_as_percent_of_the_mean_size": 6.9, "mean_absolute_difference_in_changes_between_members_as_percent_of_their_mean_size": null}, "HSE06-D3 against r²SCAN+rVV10": {"on_each_member's_sign": {"agree": 3, "disagree": 0}, "on_each_pair's_order": {"agree": 0, "disagree": 0, "too_close_to_tell": 3}, "mean_difference": -0.0733, "mean_absolute_difference_as_percent_of_the_mean_size": 21.8, "mean_absolute_difference_in_changes_between_members_as_percent_of_their_mean_size": null}, "ωB97M-V against r²SCAN+rVV10": {"on_each_member's_sign": {"agree": 3, "disagree": 0}, "on_each_pair's_order": {"agree": 0, "disagree": 0, "too_close_to_tell": 3}, "mean_difference": -0.0667, "mean_absolute_difference_as_percent_of_the_mean_size": 19.8, "mean_absolute_difference_in_changes_between_members_as_percent_of_their_mean_size": null}}}]}